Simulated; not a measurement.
{"material": "Pm-3n Mo₃Ge(100) on Fm-3m MgSe(100)", "family": "metals on semiconductors and insulators", "design": {"substrate": "MgSe", "film": "Mo3Ge", "fit": 1}, "method": "One abrupt interface between two stoichiometric slabs in vacuum, at 0 K, with the film strained to the substrate. Indices are on the axes of each space group's standard setting. Each crystal was relaxed beforehand in r²SCAN+rVV10 in VASP. The learned potential PET-MAD ranked its faces and endings, and with D3 chose the arrangement, and but for magnetic metals and some other magnets set the film's thinning and inner displacements and each slab's far face, which DFT holds as they are. r²SCAN+rVV10 in our DFT code (PAW, 480 eV, dipole correction) relaxed up to 6 Å on each side of the interface, and the same atoms of each slab alone, for up to three pairs of endings. The values are those of the pair with the highest work of separation less the cost of its two cuts, which is the potential's less what the bare slabs gain in DFT. Band edges are those of the unstrained bulk crystals in HSE06, plus any spin–orbit shift from r²SCAN in VASP, lined up by the atoms' potentials in each slab's middle, and followed to the interface along any field there.", "check_against_measurements": {"summary": "The barriers were compared with published measurements on 249 pairs, whatever face was measured and with a pair's two barriers related by its measured gap, and were 0.45 eV off for electrons and 0.53 for holes (root mean square), with the largest misses on wide gaps. Their differences between two substrates under one metal beat predicting none, though for electrons only narrowly without the gaps of over 5 eV, but those between two metals on one substrate didn't: they were 0.44 eV off against 0.38, though 70% of those measured at 0.2 eV or more had the right sign. The works were compared with those of 62 pairs, mostly from liquid drops on ceramics or glass and then raised by 28% (the median by which the solid metals' calculated surface energies exceed their liquids' measured surface tensions), and were 0.76 J/m² too high on average, most of all on nitrides, SiC and diamond, and their differences were worse than predicting none (1.04 against 0.54 J/m²). The dipole is unchecked. Where two metals' barriers were calculated to differ by 0.65 eV or more, the measured difference was typically a third of that, so a ranking of metals is the calculation's, and may not hold in real contacts. The 25 electron barriers that were calculated at 0.6 eV or less, with 1.5 eV or more for holes, were 0.5 eV too low on average. About a fifth of the library was added after this comparison: most of its magnets, ordered alloys and semimetals, every crystal of over 24 atoms, and those with Pr, Nd or a noble gas. Eleven electron barriers with those metals, seven of them Cr's, were then 0.77 eV off, or 0.43 without Cr on BN, which was 2.2 eV too low. Three more were stopped unfinished.", "properties": {"electron barrier": {"bar": "missed, with an error in a change of substrate of 0.63 eV, against a bar of 0.40 and 1.31 for predicting no change", "least_change_taken_as_resolved": "0.65 eV"}, "hole barrier": {"bar": "missed, with an error in a change of substrate of 0.80 eV, against a bar of 0.40 and 1.71 for predicting no change", "least_change_taken_as_resolved": "0.8 eV"}}, "failed": {"a barrier's change between two metals on one substrate": "an error of 0.44 eV, against a bar of 0.40 and 0.38 for predicting no change", "work of separation": "an error in a change of 1.04 J/m², against a bar of 0.45 and 0.54 for predicting no change"}}, "known_limit": "Against measurements of liquid metals on crystals with a gap, this method's works of separation did worse than predicting no change. They are those of ideal, clean faces, and can be many times the measured ones, above all on diamond, SiC and nitrides. Our DFT code often warns that a k-mesh, which is shifted off Γ, lacks the crystal's symmetry. For 107 bulk crystals with that warning, the HSE06 gaps were within 0.1 eV of VASP's. Its effect on the slabs is untested.", "warnings": ["Nothing tests how far the two crystals would react in time, or whether this interface could be grown. Other faces, endings or oxygen contents can give very different values."], "substrate": {"formula": "MgSe", "space_group": "Fm-3m", "lattice_lengths_A": [5.451, 5.451, 5.451], "face": "(100)", "cells_in_the_ending": 1, "outer_planes_before_relaxing": "MgSe, MgSe at 2.7 Å", "on_the_relaxed_bare_face": "each element's outermost atom lies at a depth of 0.0 Å for Se and 0.2 Å for Mg", "hse06_gap_eV": 2.54, "r2scan_rvv10_gap_without_spin_orbit_coupling_eV": 2.47, "spin_orbit_coupling_included": true, "bare_ionisation_energy_eV": 5.5, "bare_electron_affinity_eV": 2.96}, "film": {"formula": "Mo3Ge", "space_group": "Pm-3n", "lattice_lengths_A": [4.932, 4.932, 4.932], "face": "(100)", "cells_in_the_ending": 1, "outer_planes_before_relaxing": "Mo, Mo₂Ge at 1.2 Å, Mo at 2.5 Å", "on_the_relaxed_bare_face": "each element's outermost atom lies at a depth of 0.0 Å for Mo and 0.9 Å for Ge", "note": "The lattice lengths are the unstrained crystal's, and the bare levels the strained film's.", "bare_work_function_eV": 4.09}, "fit": "5 cells of Mo₃Ge(100) on 8 of MgSe(100), with [02-1] along [001], in 118.9 Å² and 212 atoms; the film is strained by −1.1% and −1.1% in the plane and +0.8% along its normal", "values": {"electron_barrier_eV": 0.51, "hole_barrier_eV": 2.03, "work_of_separation_J_per_m2": 1.27, "shortest_distance_across_A": 2.49, "interface_dipole_eV": 0.61}, "standard_errors": {}, "definitions": {"electron_barrier_eV": "The substrate's conduction edge less the Fermi level.", "hole_barrier_eV": "The Fermi level less the substrate's valence edge.", "work_of_separation_J_per_m2": "The energy to part the interface into two relaxed slabs, with the film still strained.", "shortest_distance_across_A": "The shortest distance between an atom of the substrate and one of the film.", "interface_dipole_eV": "How far joining raises the film's levels against the substrate's, from where a common vacuum level puts them."}, "search": ["the learned potential PET-MAD, with D3's dispersion, relaxed 32 placings of 2 pairs of endings, and has a work of separation of 1.39 J/m² for this one", "MgSe ends, before relaxing and in one cell of its face, in MgSe, MgSe at 2.7 Å", "Mo₃Ge ends, before relaxing and in one cell of its face, in Mo, Mo₂Ge at 1.2 Å, Mo at 2.5 Å"], "other_endings": ["in the same DFT with Mo₃Ge ending in Mo₂Ge, Mo at 1.2 Å, Mo₂Ge at 2.5 Å, which ranks 0.34 J/m² behind: electron barrier 0.67 eV, hole barrier 1.87 eV, dipole +1.06 eV and work of separation 0.97 J/m², with a bare work function of 4.69 eV for Mo₃Ge and Mo–Se nearest across (its joined cell's furthest atom, of Se, moved 0.37 Å)"], "bonding": "shortest distance across 2.49 Å (Mo–Se, the film's atom first); contacts within 1.17 times their covalent radii and 0.7 Å of both atoms' shortest: Mo–Se 10.9 per nm² at 2.49–2.93 Å, Mo–Mg 15.1 per nm² at 2.79–3.40 Å, Ge–Mg 1.7 per nm² at 2.95 Å", "structure": {"cell_A": [[7.709, 7.709, 0.0], [-7.709, 7.709, 0.0], [0.0, 0.0, 43.2]], "symbols": "Mg Se Mg Se Mg Se Mg Se Mg Se Mg Se Mg Se Mg Se Mg Se Mg Se Mg Se Mg Se Mg Se Mg Se Mg Se Mg Se Mg Se Mg Se Mg Se Mg Se Mg Se Mg Se Mg Se Mg Se Mg Se Mg Se Mg Se Mg Se Mg Se Mg Se Mg Se Mg Se Mg Se Mg Se Mg Se Mg Se Mg Se Mg Se Mg Se Mg Se Mg Se Mg Se Mg Se Mg Se Mg Se Mg Se Mg Se Mg Se Mg Se Mg Se Mg Se Mg Se Mg Se Mg Se Mg Se Mg Se Mo Mo Ge Mo Mo Mo Ge Mo Mo Mo Ge Mo Mo Mo Ge Mo Mo Mo Ge Mo Mo Mo Ge Mo Mo Mo Ge Mo Mo Mo Ge Mo Mo Mo Ge Mo Mo Mo Ge Mo Mo Mo Ge Mo Mo Mo Ge Mo Mo Mo Ge Mo Mo Mo Ge Mo Mo Mo Ge Mo Mo Mo Ge Mo Mo Mo Ge Mo Mo Mo Ge Mo Mo Mo Ge Mo Mo Mo Ge Mo Mo Mo Ge Mo Mo Mo Ge Mo Mo Mo Ge Mo Mo Mo Ge Mo Mo Mo Ge Mo", "substrate_atoms": 112, "positions_from_the_learned_potential_A": [[-3.85, 7.71, 7.06], [-1.92, 5.77, 6.85], [-1.93, 5.78, 9.58], [-3.86, 7.71, 9.69], [-3.85, 7.71, 12.38], [-1.93, 5.78, 12.38], [-1.93, 5.78, 15.1], [-3.85, 7.71, 15.1], [-3.85, 7.71, 17.83], [-1.93, 5.78, 17.83], [-1.93, 5.79, 20.38], [-3.87, 7.68, 20.57], [-3.56, 3.72, 23.29], [-1.92, 5.79, 23.87], [-3.85, 11.56, 7.06], [-1.92, 9.63, 6.85], [-1.93, 9.64, 9.58], [-3.86, 11.56, 9.69], [-3.85, 11.56, 12.38], [-1.93, 9.64, 12.38], [-1.93, 9.64, 15.1], [-3.85, 11.56, 15.1], [-3.85, 11.56, 17.83], [-1.93, 9.64, 17.83], [-1.99, 9.67, 20.51], [3.78, 3.84, 20.65], [-3.91, 7.36, 23.12], [-2.12, 9.65, 23.26], [0.01, 3.85, 7.06], [-5.78, 9.63, 6.85], [1.93, 1.93, 9.58], [-0.0, 3.85, 9.69], [0.0, 3.85, 12.38], [-5.78, 9.64, 12.38], [-5.78, 9.64, 15.1], [0.0, 3.85, 15.1], [0.0, 3.85, 17.83], [-5.78, 9.64, 17.83], [1.93, 1.93, 20.41], [0.01, 3.88, 20.57], [0.04, 15.28, 23.61], [-5.77, 9.63, 23.93], [0.01, 7.71, 7.06], [1.93, 5.77, 6.85], [1.93, 5.78, 9.58], [-0.0, 7.71, 9.69], [0.0, 7.71, 12.38], [1.93, 5.78, 12.38], [1.93, 5.78, 15.1], [0.0, 7.71, 15.1], [0.0, 7.71, 17.83], [1.93, 5.78, 17.83], [1.98, 5.87, 20.51], [-0.07, 7.69, 20.64], [0.04, 4.2, 23.13], [1.98, 5.87, 23.19], [0.01, 11.56, 7.06], [1.93, 9.63, 6.85], [1.93, 9.64, 9.58], [-0.0, 11.56, 9.69], [0.0, 11.56, 12.38], [1.93, 9.64, 12.38], [1.93, 9.64, 15.1], [0.0, 11.56, 15.1], [0.0, 11.56, 17.83], [1.93, 9.64, 17.83], [1.93, 9.64, 20.58], [-0.02, 11.5, 20.62], [-0.29, 7.85, 23.3], [1.93, 9.64, 23.45], [-7.7, 7.71, 7.06], [1.93, 13.48, 6.85], [-5.78, 5.78, 9.58], [-0.0, 15.42, 9.69], [0.0, 15.42, 12.38], [1.93, 13.49, 12.38], [-5.78, 5.78, 15.1], [0.0, 15.42, 15.1], [0.0, 15.42, 17.83], [1.93, 13.49, 17.83], [1.87, 13.41, 20.51], [-7.63, 7.73, 20.66], [-0.16, 11.48, 23.53], [1.87, 13.4, 23.2], [3.86, 7.71, 7.06], [-1.92, 13.48, 6.85], [5.78, 5.78, 9.58], [3.85, 7.71, 9.69], [3.85, 7.71, 12.38], [-1.93, 13.49, 12.38], [-1.93, 13.49, 15.1], [3.85, 7.71, 15.1], [3.85, 7.71, 17.83], [-1.93, 13.49, 17.83], [-1.92, 13.49, 20.41], [3.88, 7.77, 20.62], [3.82, 3.99, 23.61], [-1.92, 13.49, 23.01], [-3.85, 3.85, 7.06], [5.79, 9.63, 6.85], [-1.93, 1.93, 9.58], [3.85, 11.56, 9.69], [3.85, 11.56, 12.38], [5.78, 9.64, 12.38], [-1.93, 1.93, 15.1], [3.85, 11.56, 15.1], [3.85, 11.56, 17.83], [5.78, 9.64, 17.83], [-1.86, 1.9, 20.51], [-3.78, 3.87, 20.64], [4.02, 7.79, 23.52], [-1.74, 1.91, 23.27], [0.01, 11.55, 36.14], [-0.75, 9.24, 36.14], [1.94, 9.63, 36.35], [2.71, 11.94, 35.31], [0.78, 10.01, 33.89], [3.09, 9.24, 33.89], [0.4, 12.71, 33.83], [2.71, 11.94, 32.74], [0.01, 11.55, 31.46], [-0.76, 9.24, 31.46], [1.94, 9.63, 31.46], [2.72, 11.94, 30.24], [0.77, 10.0, 29.02], [3.11, 9.25, 29.02], [0.42, 12.7, 29.02], [2.74, 11.97, 27.73], [0.02, 11.55, 26.59], [-0.76, 9.23, 26.54], [1.94, 9.63, 26.62], [2.27, 11.84, 25.27], [4.64, 10.01, 36.14], [3.87, 7.7, 36.14], [6.57, 8.08, 36.35], [-0.37, 2.69, 35.31], [5.41, 8.47, 33.89], [0.0, 15.41, 33.89], [-2.68, 3.46, 33.83], [-0.37, 2.69, 32.74], [4.64, 10.01, 31.46], [3.87, 7.7, 31.46], [6.56, 8.09, 31.46], [-0.38, 2.7, 30.26], [5.42, 8.49, 29.01], [-7.69, 7.71, 28.99], [-2.69, 3.48, 28.97], [-0.38, 2.72, 27.79], [4.64, 10.02, 26.54], [3.85, 7.71, 26.59], [6.53, 8.09, 26.46], [-0.25, 2.61, 25.39], [-1.53, 6.93, 36.14], [-2.3, 4.62, 36.14], [0.4, 5.0, 36.35], [1.17, 7.32, 35.31], [-0.76, 5.39, 33.89], [1.55, 4.62, 33.89], [-1.14, 8.09, 33.83], [1.17, 7.31, 32.74], [-1.53, 6.93, 31.46], [-2.3, 4.62, 31.46], [0.4, 5.0, 31.46], [1.16, 7.31, 30.24], [-0.77, 5.38, 28.92], [1.54, 4.61, 28.98], [-1.14, 8.07, 28.97], [1.14, 7.29, 27.73], [-1.55, 6.95, 26.41], [-2.28, 4.6, 26.41], [0.45, 5.03, 26.27], [1.61, 7.43, 25.27], [3.1, 5.39, 36.14], [2.33, 3.07, 36.14], [-2.68, 11.17, 36.35], [-1.91, 13.48, 35.31], [-3.84, 11.55, 33.89], [-1.54, 10.79, 33.89], [3.48, 6.55, 33.83], [-1.92, 13.48, 32.74], [3.1, 5.39, 31.46], [2.32, 3.08, 31.46], [-2.69, 11.17, 31.46], [-1.92, 13.48, 30.28], [-3.85, 11.55, 28.99], [-1.54, 10.77, 29.01], [3.47, 6.56, 29.02], [-1.92, 13.48, 27.85], [3.15, 5.37, 26.6], [2.34, 3.1, 26.56], [-2.65, 11.17, 26.45], [-1.92, 13.49, 25.48], [-6.15, 8.47, 36.14], [0.79, 13.87, 36.14], [-4.23, 6.54, 36.35], [-3.46, 8.86, 35.31], [-5.38, 6.93, 33.89], [-3.08, 6.16, 33.89], [-5.77, 9.63, 33.83], [-3.46, 8.86, 32.74], [-6.16, 8.47, 31.46], [0.78, 13.87, 31.46], [-4.23, 6.54, 31.46], [-3.45, 8.85, 30.26], [-5.38, 6.94, 28.98], [-3.07, 6.17, 28.92], [-5.77, 9.63, 28.99], [-3.45, 8.83, 27.79], [-6.17, 8.45, 26.57], [0.72, 13.89, 26.59], [-4.28, 6.52, 26.28], [-3.58, 8.94, 25.38]], "relaxed_positions_A": [[-3.85, 7.71, 7.06], [-1.92, 5.77, 6.85], [-1.93, 5.78, 9.58], [-3.86, 7.71, 9.69], [-3.85, 7.71, 12.38], [-1.93, 5.78, 12.38], [-1.93, 5.78, 15.1], [-3.85, 7.71, 15.1], [-3.85, 7.71, 17.83], [-1.93, 5.78, 17.83], [-1.93, 5.78, 20.43], [-3.88, 7.67, 20.59], [-3.48, 3.62, 23.4], [-1.93, 5.78, 23.91], [-3.85, 11.56, 7.06], [-1.92, 9.63, 6.85], [-1.93, 9.64, 9.58], [-3.86, 11.56, 9.69], [-3.85, 11.56, 12.38], [-1.93, 9.64, 12.38], [-1.93, 9.64, 15.1], [-3.85, 11.56, 15.1], [-3.85, 11.56, 17.83], [-1.93, 9.64, 17.83], [-2.01, 9.69, 20.53], [3.78, 3.85, 20.54], [-3.95, 7.35, 23.18], [-2.2, 9.73, 23.2], [0.01, 3.85, 7.06], [-5.78, 9.63, 6.85], [1.93, 1.93, 9.58], [-0.0, 3.85, 9.69], [0.0, 3.85, 12.38], [-5.78, 9.64, 12.38], [-5.78, 9.64, 15.1], [0.0, 3.85, 15.1], [0.0, 3.85, 17.83], [-5.78, 9.64, 17.83], [1.93, 1.93, 20.44], [0.03, 3.89, 20.59], [0.09, 15.18, 23.94], [-5.78, 9.63, 24.11], [0.01, 7.71, 7.06], [1.93, 5.77, 6.85], [1.93, 5.78, 9.58], [-0.0, 7.71, 9.69], [0.0, 7.71, 12.38], [1.93, 5.78, 12.38], [1.93, 5.78, 15.1], [0.0, 7.71, 15.1], [0.0, 7.71, 17.83], [1.93, 5.78, 17.83], [1.99, 5.88, 20.54], [-0.09, 7.7, 20.67], [0.1, 4.21, 23.18], [1.99, 5.91, 23.19], [0.01, 11.56, 7.06], [1.93, 9.63, 6.85], [1.93, 9.64, 9.58], [-0.0, 11.56, 9.69], [0.0, 11.56, 12.38], [1.93, 9.64, 12.38], [1.93, 9.64, 15.1], [0.0, 11.56, 15.1], [0.0, 11.56, 17.83], [1.93, 9.64, 17.83], [1.93, 9.63, 20.68], [-0.03, 11.5, 20.55], [-0.38, 7.94, 23.41], [1.93, 9.64, 23.45], [-7.7, 7.71, 7.06], [1.93, 13.48, 6.85], [-5.78, 5.78, 9.58], [-0.0, 15.42, 9.69], [0.0, 15.42, 12.38], [1.93, 13.49, 12.38], [-5.78, 5.78, 15.1], [0.0, 15.42, 15.1], [0.0, 15.42, 17.83], [1.93, 13.49, 17.83], [1.86, 13.39, 20.54], [-7.63, 7.71, 20.54], [-0.2, 11.43, 23.71], [1.87, 13.36, 23.19], [3.86, 7.71, 7.06], [-1.92, 13.48, 6.85], [5.78, 5.78, 9.58], [3.85, 7.71, 9.69], [3.85, 7.71, 12.38], [-1.93, 13.49, 12.38], [-1.93, 13.49, 15.1], [3.85, 7.71, 15.1], [3.85, 7.71, 17.83], [-1.93, 13.49, 17.83], [-1.93, 13.49, 20.46], [3.88, 7.77, 20.55], [3.77, 4.09, 23.94], [-1.92, 13.49, 23.06], [-3.85, 3.85, 7.06], [5.79, 9.63, 6.85], [-1.93, 1.93, 9.58], [3.85, 11.56, 9.69], [3.85, 11.56, 12.38], [5.78, 9.64, 12.38], [-1.93, 1.93, 15.1], [3.85, 11.56, 15.1], [3.85, 11.56, 17.83], [5.78, 9.64, 17.83], [-1.84, 1.87, 20.53], [-3.76, 3.86, 20.67], [4.06, 7.84, 23.71], [-1.65, 1.83, 23.21], [0.01, 11.56, 36.21], [-0.76, 9.25, 36.21], [1.93, 9.63, 36.43], [2.71, 11.95, 35.39], [0.78, 10.02, 33.97], [3.08, 9.25, 33.97], [0.39, 12.72, 33.91], [2.7, 11.95, 32.82], [0.01, 11.56, 31.53], [-0.77, 9.25, 31.53], [1.93, 9.63, 31.53], [2.72, 11.94, 30.3], [0.77, 10.02, 29.08], [3.09, 9.25, 29.08], [0.41, 12.7, 29.1], [2.7, 11.98, 27.81], [0.01, 11.56, 26.67], [-0.75, 9.25, 26.61], [1.93, 9.63, 26.62], [2.28, 11.85, 25.34], [4.63, 10.02, 36.21], [3.86, 7.7, 36.21], [6.56, 8.09, 36.43], [-0.38, 2.7, 35.39], [5.4, 8.48, 33.97], [-0.0, 15.42, 33.97], [-2.69, 3.47, 33.91], [-0.38, 2.7, 32.82], [4.63, 10.02, 31.53], [3.86, 7.71, 31.53], [6.56, 8.09, 31.53], [-0.38, 2.71, 30.31], [5.42, 8.49, 29.08], [-7.71, 7.71, 29.06], [-2.7, 3.48, 29.03], [-0.39, 2.71, 27.83], [4.61, 10.01, 26.61], [3.85, 7.71, 26.67], [6.51, 8.09, 26.52], [-0.36, 2.64, 25.44], [-1.53, 6.93, 36.21], [-2.3, 4.62, 36.21], [0.39, 5.01, 36.43], [1.16, 7.32, 35.39], [-0.76, 5.39, 33.97], [1.54, 4.63, 33.97], [-1.15, 8.09, 33.91], [1.16, 7.32, 32.82], [-1.54, 6.93, 31.53], [-2.31, 4.62, 31.53], [0.39, 5.01, 31.53], [1.14, 7.32, 30.3], [-0.76, 5.39, 28.97], [1.53, 4.62, 29.04], [-1.15, 8.08, 29.03], [1.17, 7.28, 27.81], [-1.52, 6.95, 26.44], [-2.32, 4.61, 26.44], [0.42, 5.03, 26.39], [1.58, 7.42, 25.34], [3.09, 5.39, 36.21], [2.32, 3.08, 36.21], [-2.69, 11.17, 36.43], [-1.92, 13.49, 35.39], [-3.85, 11.56, 33.97], [-1.54, 10.79, 33.97], [3.48, 6.55, 33.91], [-1.92, 13.49, 32.82], [3.09, 5.39, 31.53], [2.32, 3.08, 31.53], [-2.69, 11.17, 31.53], [-1.92, 13.49, 30.34], [-3.85, 11.56, 29.06], [-1.56, 10.78, 29.08], [3.46, 6.56, 29.1], [-1.92, 13.49, 27.93], [3.12, 5.36, 26.69], [2.34, 3.12, 26.56], [-2.65, 11.17, 26.52], [-1.92, 13.49, 25.56], [-6.16, 8.48, 36.21], [0.78, 13.87, 36.21], [-4.23, 6.55, 36.43], [-3.46, 8.86, 35.39], [-5.39, 6.93, 33.97], [-3.09, 6.17, 33.97], [-5.77, 9.64, 33.91], [-3.46, 8.86, 32.82], [-6.16, 8.48, 31.53], [0.78, 13.88, 31.53], [-4.24, 6.55, 31.53], [-3.47, 8.85, 30.31], [-5.37, 6.94, 29.04], [-3.08, 6.17, 28.97], [-5.78, 9.63, 29.02], [-3.45, 8.84, 27.83], [-6.18, 8.44, 26.56], [0.74, 13.91, 26.69], [-4.27, 6.53, 26.4], [-3.48, 8.92, 25.44]], "largest_force_eV_per_A": 0.043}, "run_times": ["structure search with the learned potential PET-MAD and D3 (212 atoms): 600 s on 16 vCPUs (AMD EPYC).", "r²SCAN+rVV10 potentials and edges of a bulk crystal in our DFT code (2 atoms): 5 s on 16 vCPUs (AMD EPYC).", "HSE06 band edges of a bulk crystal in our DFT code (2 atoms): 6 s on 16 vCPUs (AMD EPYC).", "r²SCAN+rVV10 relaxation of a slab in our DFT code, 5 runs (100 to 212 atoms): 154 to 1,032 s each on 16 vCPUs (AMD EPYC).", "r²SCAN+rVV10 single point of a slab in our DFT code, 2 runs (212 atoms): 453 to 483 s each on 60 vCPUs (Intel Xeon).", "r²SCAN+rVV10 single point of a slab in our DFT code, 3 runs (100 to 112 atoms): 150 to 263 s each on 16 vCPUs (AMD EPYC)."]}